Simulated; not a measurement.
{"series": "Selective deposition: each precursor on a layer of SiMe₂(C₂H₄CF₃)(NMe₂) [(dimethylamino)dimethyl(3,3,3-trifluoropropyl)silane] on amorphous Al₂O₃ with 7.2 OH per nm²", "what_changes": "the precursor", "about": "These values are gathered from the members' own records, and the series may have further members that aren't given here. A pair of members is compared in the methods that have both. The methods disagree on it if two put it in opposite orders, each by more than any stated margin, and it's otherwise too close to tell if one is within that margin. Signs are counted likewise. A percentage is null where the mean size is within the margin. Agreement between methods doesn't show that they're right.", "quantities": [{"quantity": "the whole precursor's adsorption energy on the full layer, in eV", "methods_and_checks": ["Plane-wave PAW DFT on slabs in the DFT code. Learned potentials proposed the structures, r²SCAN+rVV10 converged them, and any other method is a single point on those. Energies have no zero-point terms. Each member has the fastest of its searched reactions, by transition-state theory at 250 °C and 10 Pa, so the sort can change along the series. A product can fall back until its by-product leaves, or until a further step uses it up, which is assumed to take a second. An H atom that splits off an arriving molecule on a metal is assumed not to return. The layer is one packing in a small periodic cell, on an ideal slab, and a missing molecule repeats in every cell. A real layer has a range of gaps, and boundaries and dirt, and can spread aside to make room. A co-reactant can also change it, as by hydrolysing a silane's remaining ligands. So these numbers don't say whether a real film grows. No barrier in a layer has been checked against a measurement. Forty cases on layers were searched again, from another seed and with twice the effort. In r²SCAN+rVV10, 76 bound states moved by 0.06 eV on average (5% of the binding), and three were lower by 0.2 to 0.9 eV. 126 reactions' tops moved by 0.15 eV (13% of their mean distance from the gas's level): 12 were lower by 0.2 to 1.3 eV, and 14 higher by 0.2 to 1.0. So the fastest rate at 250 °C moved over a hundredfold on 17 of 75 faces. Both searches share their potentials and their rules for sites, and can miss the same path. These are calculated steps on ideal slabs, and no forecast of whether or where a film grows, even where the methods agree. A rule that we built on such steps called 22 of 50 published cases of selective deposition rightly (44%), where always saying “no selectivity” gets 25."], "members": [{"member": "MoCl₅ [molybdenum pentachloride]", "r²SCAN+rVV10": -0.85, "rev-vdW-DF2": -0.54, "optB88-vdW": -0.87, "HSE06-D3(BJ)": -0.89}, {"member": "MoO₂Cl₂ [dichlorodioxomolybdenum]", "r²SCAN+rVV10": -0.45, "rev-vdW-DF2": -0.37, "optB88-vdW": -0.56, "HSE06-D3(BJ)": -0.5, "ωB97M-V": -0.43}], "agreement": {"margin": 0.1, "all methods": {"on_each_member's_sign": {"agree": 2, "disagree": 0}, "on_each_pair's_order": {"agree": 1, "disagree": 0}}, "rev-vdW-DF2 against r²SCAN+rVV10": {"on_each_member's_sign": {"agree": 2, "disagree": 0}, "on_each_pair's_order": {"agree": 1, "disagree": 0}, "mean_difference": 0.195, "mean_absolute_difference_as_percent_of_the_mean_size": 30.0, "mean_absolute_difference_in_changes_between_members_as_percent_of_their_mean_size": 57.5}, "optB88-vdW against r²SCAN+rVV10": {"on_each_member's_sign": {"agree": 2, "disagree": 0}, "on_each_pair's_order": {"agree": 1, "disagree": 0}, "mean_difference": -0.065, "mean_absolute_difference_as_percent_of_the_mean_size": 10.0, "mean_absolute_difference_in_changes_between_members_as_percent_of_their_mean_size": 22.5}, "HSE06-D3(BJ) against r²SCAN+rVV10": {"on_each_member's_sign": {"agree": 2, "disagree": 0}, "on_each_pair's_order": {"agree": 1, "disagree": 0}, "mean_difference": -0.045, "mean_absolute_difference_as_percent_of_the_mean_size": 6.9, "mean_absolute_difference_in_changes_between_members_as_percent_of_their_mean_size": 2.5}}}, {"quantity": "the energy of the fastest reaction's top on the full layer, from the reactants, in eV", "methods_and_checks": ["Plane-wave PAW DFT on slabs in the DFT code. Learned potentials proposed the structures, r²SCAN+rVV10 converged them, and any other method is a single point on those. Energies have no zero-point terms. Each member has the fastest of its searched reactions, by transition-state theory at 250 °C and 10 Pa, so the sort can change along the series. A product can fall back until its by-product leaves, or until a further step uses it up, which is assumed to take a second. An H atom that splits off an arriving molecule on a metal is assumed not to return. The layer is one packing in a small periodic cell, on an ideal slab, and a missing molecule repeats in every cell. A real layer has a range of gaps, and boundaries and dirt, and can spread aside to make room. A co-reactant can also change it, as by hydrolysing a silane's remaining ligands. So these numbers don't say whether a real film grows. No barrier in a layer has been checked against a measurement. Forty cases on layers were searched again, from another seed and with twice the effort. In r²SCAN+rVV10, 76 bound states moved by 0.06 eV on average (5% of the binding), and three were lower by 0.2 to 0.9 eV. 126 reactions' tops moved by 0.15 eV (13% of their mean distance from the gas's level): 12 were lower by 0.2 to 1.3 eV, and 14 higher by 0.2 to 1.0. So the fastest rate at 250 °C moved over a hundredfold on 17 of 75 faces. Both searches share their potentials and their rules for sites, and can miss the same path. These are calculated steps on ideal slabs, and no forecast of whether or where a film grows, even where the methods agree. A rule that we built on such steps called 22 of 50 published cases of selective deposition rightly (44%), where always saying “no selectivity” gets 25."], "members": [{"member": "MoCl₅ [molybdenum pentachloride]", "note": "MoCl₅ → MoCl₄* + Cl*. Its product has a MoOCl₄ with no bond to the face or the layer. Whether that would stay wasn't calculated. Somewhere on its path other bonds changed too, or an inhibitor was pushed up.", "r²SCAN+rVV10": -0.02, "rev-vdW-DF2": 0.33, "optB88-vdW": 0.01, "HSE06-D3(BJ)": 0.03}, {"member": "MoO₂Cl₂ [dichlorodioxomolybdenum]", "note": "O–H* + MoO₂Cl₂ → O–MoO₂Cl* + HCl. Its top is a constrained structure, and no saddle. Somewhere on its path other bonds changed too, or an inhibitor was pushed up.", "r²SCAN+rVV10": 0.36, "rev-vdW-DF2": 0.6, "optB88-vdW": 0.4, "HSE06-D3(BJ)": 0.32, "ωB97M-V": 0.41}], "agreement": {"margin": 0.1, "all methods": {"on_each_member's_sign": {"agree": 1, "disagree": 0, "too_close_to_tell": 1}, "on_each_pair's_order": {"agree": 1, "disagree": 0}}, "rev-vdW-DF2 against r²SCAN+rVV10": {"on_each_member's_sign": {"agree": 1, "disagree": 0, "too_close_to_tell": 1}, "on_each_pair's_order": {"agree": 1, "disagree": 0}, "mean_difference": 0.295, "mean_absolute_difference_as_percent_of_the_mean_size": 155.3, "mean_absolute_difference_in_changes_between_members_as_percent_of_their_mean_size": 28.9}, "optB88-vdW against r²SCAN+rVV10": {"on_each_member's_sign": {"agree": 1, "disagree": 0, "too_close_to_tell": 1}, "on_each_pair's_order": {"agree": 1, "disagree": 0}, "mean_difference": 0.035, "mean_absolute_difference_as_percent_of_the_mean_size": 18.4, "mean_absolute_difference_in_changes_between_members_as_percent_of_their_mean_size": 2.6}, "HSE06-D3(BJ) against r²SCAN+rVV10": {"on_each_member's_sign": {"agree": 1, "disagree": 0, "too_close_to_tell": 1}, "on_each_pair's_order": {"agree": 1, "disagree": 0}, "mean_difference": 0.005, "mean_absolute_difference_as_percent_of_the_mean_size": 23.7, "mean_absolute_difference_in_changes_between_members_as_percent_of_their_mean_size": 23.7}}}, {"quantity": "the whole precursor's adsorption energy on the layer with one molecule missing, in eV", "methods_and_checks": ["Plane-wave PAW DFT on slabs in the DFT code. Learned potentials proposed the structures, r²SCAN+rVV10 converged them, and any other method is a single point on those. Energies have no zero-point terms. Each member has the fastest of its searched reactions, by transition-state theory at 250 °C and 10 Pa, so the sort can change along the series. A product can fall back until its by-product leaves, or until a further step uses it up, which is assumed to take a second. An H atom that splits off an arriving molecule on a metal is assumed not to return. The layer is one packing in a small periodic cell, on an ideal slab, and a missing molecule repeats in every cell. A real layer has a range of gaps, and boundaries and dirt, and can spread aside to make room. A co-reactant can also change it, as by hydrolysing a silane's remaining ligands. So these numbers don't say whether a real film grows. No barrier in a layer has been checked against a measurement. Forty cases on layers were searched again, from another seed and with twice the effort. In r²SCAN+rVV10, 76 bound states moved by 0.06 eV on average (5% of the binding), and three were lower by 0.2 to 0.9 eV. 126 reactions' tops moved by 0.15 eV (13% of their mean distance from the gas's level): 12 were lower by 0.2 to 1.3 eV, and 14 higher by 0.2 to 1.0. So the fastest rate at 250 °C moved over a hundredfold on 17 of 75 faces. Both searches share their potentials and their rules for sites, and can miss the same path. These are calculated steps on ideal slabs, and no forecast of whether or where a film grows, even where the methods agree. A rule that we built on such steps called 22 of 50 published cases of selective deposition rightly (44%), where always saying “no selectivity” gets 25."], "members": [{"member": "MoCl₅ [molybdenum pentachloride]", "r²SCAN+rVV10": -2.17, "rev-vdW-DF2": -1.9, "optB88-vdW": -2.22, "HSE06-D3(BJ)": -2.26}, {"member": "MoO₂Cl₂ [dichlorodioxomolybdenum]", "r²SCAN+rVV10": -1.52, "rev-vdW-DF2": -1.33, "optB88-vdW": -1.53, "HSE06-D3(BJ)": -1.61, "ωB97M-V": -1.45}], "agreement": {"margin": 0.1, "all methods": {"on_each_member's_sign": {"agree": 2, "disagree": 0}, "on_each_pair's_order": {"agree": 1, "disagree": 0}}, "rev-vdW-DF2 against r²SCAN+rVV10": {"on_each_member's_sign": {"agree": 2, "disagree": 0}, "on_each_pair's_order": {"agree": 1, "disagree": 0}, "mean_difference": 0.23, "mean_absolute_difference_as_percent_of_the_mean_size": 12.5, "mean_absolute_difference_in_changes_between_members_as_percent_of_their_mean_size": 12.3}, "optB88-vdW against r²SCAN+rVV10": {"on_each_member's_sign": {"agree": 2, "disagree": 0}, "on_each_pair's_order": {"agree": 1, "disagree": 0}, "mean_difference": -0.03, "mean_absolute_difference_as_percent_of_the_mean_size": 1.6, "mean_absolute_difference_in_changes_between_members_as_percent_of_their_mean_size": 6.2}, "HSE06-D3(BJ) against r²SCAN+rVV10": {"on_each_member's_sign": {"agree": 2, "disagree": 0}, "on_each_pair's_order": {"agree": 1, "disagree": 0}, "mean_difference": -0.09, "mean_absolute_difference_as_percent_of_the_mean_size": 4.9, "mean_absolute_difference_in_changes_between_members_as_percent_of_their_mean_size": 0.0}}}, {"quantity": "the energy of the fastest reaction's top on the layer with one molecule missing, from the reactants, in eV", "methods_and_checks": ["Plane-wave PAW DFT on slabs in the DFT code. Learned potentials proposed the structures, r²SCAN+rVV10 converged them, and any other method is a single point on those. Energies have no zero-point terms. Each member has the fastest of its searched reactions, by transition-state theory at 250 °C and 10 Pa, so the sort can change along the series. A product can fall back until its by-product leaves, or until a further step uses it up, which is assumed to take a second. An H atom that splits off an arriving molecule on a metal is assumed not to return. The layer is one packing in a small periodic cell, on an ideal slab, and a missing molecule repeats in every cell. A real layer has a range of gaps, and boundaries and dirt, and can spread aside to make room. A co-reactant can also change it, as by hydrolysing a silane's remaining ligands. So these numbers don't say whether a real film grows. No barrier in a layer has been checked against a measurement. Forty cases on layers were searched again, from another seed and with twice the effort. In r²SCAN+rVV10, 76 bound states moved by 0.06 eV on average (5% of the binding), and three were lower by 0.2 to 0.9 eV. 126 reactions' tops moved by 0.15 eV (13% of their mean distance from the gas's level): 12 were lower by 0.2 to 1.3 eV, and 14 higher by 0.2 to 1.0. So the fastest rate at 250 °C moved over a hundredfold on 17 of 75 faces. Both searches share their potentials and their rules for sites, and can miss the same path. These are calculated steps on ideal slabs, and no forecast of whether or where a film grows, even where the methods agree. A rule that we built on such steps called 22 of 50 published cases of selective deposition rightly (44%), where always saying “no selectivity” gets 25."], "members": [{"member": "MoCl₅ [molybdenum pentachloride]", "note": "O–H* + MoCl₅ → O–MoCl₄* + HCl. Somewhere on its path other bonds changed too, or an inhibitor was pushed up.", "r²SCAN+rVV10": -1.32, "rev-vdW-DF2": -1.08, "optB88-vdW": -1.36, "HSE06-D3(BJ)": -1.36}, {"member": "MoO₂Cl₂ [dichlorodioxomolybdenum]", "note": "O–H* + MoO₂Cl₂ → O–MoO₂Cl* + HCl.", "r²SCAN+rVV10": -0.67, "rev-vdW-DF2": -0.53, "optB88-vdW": -0.71, "HSE06-D3(BJ)": -0.73, "ωB97M-V": -0.48}], "agreement": {"margin": 0.1, "all methods": {"on_each_member's_sign": {"agree": 2, "disagree": 0}, "on_each_pair's_order": {"agree": 1, "disagree": 0}}, "rev-vdW-DF2 against r²SCAN+rVV10": {"on_each_member's_sign": {"agree": 2, "disagree": 0}, "on_each_pair's_order": {"agree": 1, "disagree": 0}, "mean_difference": 0.19, "mean_absolute_difference_as_percent_of_the_mean_size": 19.1, "mean_absolute_difference_in_changes_between_members_as_percent_of_their_mean_size": 15.4}, "optB88-vdW against r²SCAN+rVV10": {"on_each_member's_sign": {"agree": 2, "disagree": 0}, "on_each_pair's_order": {"agree": 1, "disagree": 0}, "mean_difference": -0.04, "mean_absolute_difference_as_percent_of_the_mean_size": 4.0, "mean_absolute_difference_in_changes_between_members_as_percent_of_their_mean_size": 0.0}, "HSE06-D3(BJ) against r²SCAN+rVV10": {"on_each_member's_sign": {"agree": 2, "disagree": 0}, "on_each_pair's_order": {"agree": 1, "disagree": 0}, "mean_difference": -0.05, "mean_absolute_difference_as_percent_of_the_mean_size": 5.0, "mean_absolute_difference_in_changes_between_members_as_percent_of_their_mean_size": 3.1}}}]}